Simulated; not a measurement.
{"material": "I4₁/amd GdVO₄(110) on I-42d MgSiAs₂(100)", "family": "junctions of semiconductors and insulators", "design": {"substrate": "MgSiAs2", "film": "GdVO4", "fit": 1}, "method": "One abrupt interface between two stoichiometric slabs in vacuum, at 0 K, with the film strained to the substrate. Indices are on the axes of each space group's standard setting. Each crystal was relaxed beforehand in r²SCAN+rVV10 in VASP. The learned potential PET-MAD ranked its faces and endings, and with D3 chose the arrangement, and but for magnetic metals and some other magnets set the film's thinning and inner displacements and each slab's far face, which DFT holds as they are. r²SCAN+rVV10 in our DFT code (PAW, 480 eV, dipole correction) relaxed up to 6 Å on each side of the interface, and the same atoms of each slab alone, for up to three pairs of endings. The values are those of the pair with the highest work of separation less the cost of its two cuts, which is the potential's less what the bare slabs gain in DFT. Band edges are those of the unstrained bulk crystals in HSE06, plus any spin–orbit shift from r²SCAN in VASP, lined up by the atoms' potentials in each slab's middle, and followed to the interface along any field there.", "check_against_measurements": {"summary": "The valence offsets were compared with published measurements on 103 pairs, whatever face was measured, and the conduction offsets on 40, many of them derived from measured gaps. They were 0.91 and 0.93 eV off (root mean square). Half of the valence offsets were within 0.38 eV, but 19 missed by over 1 eV, and the worst by 3.9 eV. Sorted afterwards, those with a face that is said to be made neutral by a partly filled plane, or with a warning of a field, did no better than predicting no change, and those with a gap of over 6 eV were about 1.2 eV off. The work and the dipole are unchecked. About a fifth of the library was added after this comparison: most of its magnets, ordered alloys and semimetals, every crystal of over 24 atoms, and those with Pr, Nd or a noble gas.", "properties": {"valence offset": {"bar": "missed, with a mean error in a change of 0.92 eV, against a bar of 0.35 and 1.76 for predicting no change", "least_change_taken_as_resolved": "0.95 eV"}, "conduction offset": {"bar": "missed, with a mean error in a change of 0.70 eV, against a bar of 0.35 and 1.42 for predicting no change", "least_change_taken_as_resolved": "0.95 eV"}}}, "warnings": ["The 4f electrons of Gd are held in the core, as for a trivalent atom, by pslibrary's PAW files with an added f projector that was set by agreement with VASP.", "Nothing tests how far the two crystals would react in time, or whether this interface could be grown. Other faces, endings or oxygen contents can give very different values."], "caution": "Some of these results are doubtful; see the notes after them.", "substrate": {"formula": "MgSiAs2", "space_group": "I-42d", "lattice_lengths_A": [5.901, 5.901, 10.67], "face": "(100)", "cells_in_the_ending": 1, "outer_planes_before_relaxing": "MgSi, As₃ at 1.4 Å, As at 1.7 Å, Mg₂Si₂ at 3.0 Å (the cut goes through a plane of Mg₂Si₂, and leaves it partly filled, with MgSi)", "on_the_relaxed_bare_face": "each element's outermost atom lies at a depth of 0.0 Å for Mg, 0.3 Å for As and 1.0 Å for Si", "hse06_gap_eV": 1.76, "r2scan_rvv10_gap_without_spin_orbit_coupling_eV": 1.47, "spin_orbit_coupling_included": true, "bare_ionisation_energy_eV": 5.32, "bare_electron_affinity_eV": 3.56}, "film": {"formula": "GdVO4", "space_group": "I4_1/amd", "lattice_lengths_A": [7.159, 7.159, 6.317], "face": "(110)", "cells_in_the_ending": 1, "outer_planes_before_relaxing": "O₂, GdV at 0.9 Å, O₂ at 1.9 Å, O₂ at 2.5 Å", "on_the_relaxed_bare_face": "each element's outermost atom lies at a depth of 0.0 Å for O, 0.9 Å for V and 1.1 Å for Gd", "note": "The lattice lengths are the unstrained crystal's, and the bare levels the strained film's.", "hse06_gap_eV": 4.46, "r2scan_rvv10_gap_without_spin_orbit_coupling_eV": 3.31, "spin_orbit_coupling_included": true, "bare_ionisation_energy_eV": 8.9, "bare_electron_affinity_eV": 4.44}, "fit": "2 cells of GdVO₄(110) on 1 of MgSiAs₂(100), with [1-1-1] along [010], in 63.0 Å² and 160 atoms; the film is strained by +2.6% and −4.1% in the plane and +0.2% along its normal", "values": {"valence_offset_eV": -3.86, "conduction_offset_eV": -1.16, "work_of_separation_J_per_m2": 0.81, "shortest_distance_across_A": 1.72, "interface_dipole_eV": -0.28, "alignment": "staggered (type II), with the lower conduction edge in GdVO₄ and the higher valence edge in MgSiAs₂"}, "standard_errors": {"work_of_separation_J_per_m2": 0.05, "valence_offset_eV": 0.28, "conduction_offset_eV": 0.28, "interface_dipole_eV": 0.22, "shortest_distance_across_A": 0.12}, "definitions": {"valence_offset_eV": "The film's valence edge less the substrate's.", "conduction_offset_eV": "The film's conduction edge less the substrate's.", "work_of_separation_J_per_m2": "The energy to part the interface into two relaxed slabs, with the film still strained.", "shortest_distance_across_A": "The shortest distance between an atom of the substrate and one of the film.", "interface_dipole_eV": "How far joining raises the film's levels against the substrate's, from where a common vacuum level puts them.", "standard_errors": "Rough allowances for tied endings, a field in a slab, charge in r²SCAN's bands or a semimetal's gap on the k-mesh. They aren't statistical, and leave out the method's own error."}, "search": ["the learned potential PET-MAD, with D3's dispersion, relaxed 32 placings of 2 pairs of endings, and has a work of separation of 0.98 J/m² for this one", "MgSiAs₂ ends, before relaxing and in one cell of its face, in MgSi, As₃ at 1.4 Å, As at 1.7 Å, Mg₂Si₂ at 3.0 Å (the cut goes through a plane of Mg₂Si₂, and leaves it partly filled, with MgSi)", "GdVO₄ ends, before relaxing and in one cell of its face, in O₂, GdV at 0.9 Å, O₂ at 1.9 Å, O₂ at 2.5 Å", "the potential has no spin, and was given Y in place of Gd"], "other_endings": ["in the same DFT with MgSiAs₂ ending in As₂, Mg₂Si₂ at 1.5 Å, As₃ at 2.9 Å (the cut goes through a plane of As₄, and leaves it partly filled, with As₂), which ranks 0.02 J/m² behind: valence offset −3.46 eV, conduction offset −0.76 eV, dipole −0.09 eV and work of separation 0.71 J/m², with a bare ionisation energy of 5.53 eV for MgSiAs₂ and O–Mg nearest across (its joined cell's furthest atom, of Mg, moved 1.19 Å)", "another pair of endings ties with the first, in this ranking or in the potential's alone, so its values could have come first"], "bonding": "shortest distance across 1.72 Å (O–Si, the film's atom first); contacts within 1.17 times their covalent radii and 0.7 Å of both atoms' shortest: O–Si 1.6 per nm² at 1.72 Å, O–Mg 3.2 per nm² at 2.02–2.06 Å, Gd–As 1.6 per nm² at 3.11 Å", "structure": {"cell_A": [[5.901, 0.0, 0.0], [0.0, 10.67, 0.0], [0.0, 0.0, 57.6]], "symbols": "Mg Si As As As As Mg Mg Si Si As As As As Mg Mg Si Si As As As As Mg Mg Si Si As As As As Mg Mg Si Si As As As As Mg Mg Si Si As As As As Mg Mg Si Si As As As As Mg Mg Si Si As As As As Mg Si O O Gd V O O O O Gd V O O O O Gd V O O O O Gd V O O O O Gd V O O O O Gd V O O O O Gd V O O O O Gd V O O O O Gd V O O O O Gd V O O O O Gd V O O O O Gd V O O O O Gd V O O O O Gd V O O O O Gd V O O O O Gd V O O", "substrate_atoms": 64, "positions_from_the_learned_potential_A": [[0.41, 10.38, 8.34], [5.18, 6.38, 6.74], [5.11, 4.64, 8.23], [0.96, 6.45, 8.44], [2.06, 1.56, 8.22], [4.19, 9.03, 8.52], [3.01, 5.28, 9.77], [0.19, 2.61, 9.77], [2.95, 0.05, 9.77], [5.77, 7.96, 9.96], [1.45, 9.34, 11.07], [4.25, 1.35, 11.29], [4.56, 6.62, 11.41], [1.49, 4.01, 11.53], [0.0, 0.0, 12.8], [2.95, 8.0, 12.8], [0.0, 5.33, 12.8], [2.95, 2.67, 12.8], [4.43, 4.0, 14.07], [1.26, 6.67, 14.28], [1.69, 1.33, 14.28], [4.43, 9.34, 14.49], [2.95, 5.33, 15.75], [0.0, 2.67, 15.75], [2.95, 0.0, 15.75], [0.0, 8.0, 15.75], [1.48, 9.34, 17.02], [4.21, 1.33, 17.23], [4.64, 6.67, 17.23], [1.48, 4.0, 17.44], [0.0, 0.0, 18.71], [2.95, 8.0, 18.71], [0.0, 5.33, 18.71], [2.95, 2.67, 18.71], [4.43, 4.0, 19.97], [1.26, 6.67, 20.18], [1.69, 1.33, 20.18], [4.43, 9.34, 20.39], [2.95, 5.33, 21.66], [0.0, 2.67, 21.66], [2.95, 0.0, 21.66], [0.0, 8.0, 21.66], [1.48, 9.34, 22.92], [4.21, 1.33, 23.13], [4.64, 6.67, 23.13], [1.48, 4.0, 23.34], [0.0, 0.0, 24.61], [2.95, 8.0, 24.61], [0.0, 5.33, 24.61], [2.95, 2.67, 24.61], [4.44, 3.98, 25.91], [1.24, 6.66, 26.11], [1.69, 1.34, 26.04], [4.43, 9.31, 26.16], [3.04, 5.42, 27.66], [0.05, 2.59, 27.64], [2.96, 10.6, 27.41], [5.83, 8.04, 27.54], [1.36, 9.49, 28.65], [4.3, 0.96, 29.08], [4.74, 6.84, 29.23], [1.29, 4.14, 29.36], [2.3, 7.55, 30.13], [3.09, 2.82, 29.56], [3.67, 8.49, 50.86], [3.57, 0.73, 50.86], [2.15, 7.27, 49.72], [3.62, 9.94, 50.0], [2.23, 9.56, 49.02], [5.02, 10.32, 49.03], [0.54, 7.72, 48.25], [0.81, 1.49, 48.25], [0.67, 9.94, 47.4], [5.1, 7.27, 47.3], [4.82, 8.68, 46.4], [2.42, 0.53, 46.4], [5.38, 0.53, 45.81], [1.86, 8.68, 45.81], [3.62, 9.94, 44.86], [2.15, 7.27, 44.89], [3.78, 1.46, 43.93], [3.47, 7.74, 43.94], [1.99, 10.41, 43.26], [5.25, 9.47, 43.26], [5.1, 7.27, 42.33], [0.67, 9.94, 42.3], [0.37, 0.68, 41.39], [0.97, 8.53, 41.39], [3.92, 8.53, 40.73], [3.32, 0.68, 40.73], [2.15, 7.27, 39.79], [3.62, 9.94, 39.82], [2.31, 9.47, 38.85], [4.95, 10.41, 38.86], [0.52, 7.74, 38.19], [0.83, 1.47, 38.19], [0.67, 9.94, 37.26], [5.1, 7.27, 37.23], [4.83, 8.69, 36.29], [2.45, 0.52, 36.3], [5.41, 0.53, 35.65], [1.87, 8.65, 35.7], [3.64, 9.92, 34.78], [2.15, 7.27, 34.77], [3.79, 1.45, 33.78], [3.49, 7.74, 33.84], [1.92, 10.41, 33.34], [5.12, 9.54, 32.94], [5.11, 7.29, 32.32], [0.73, 9.92, 32.21], [0.73, 0.64, 31.27], [1.09, 8.37, 31.52], [0.72, 3.15, 50.86], [0.62, 6.06, 50.86], [5.1, 1.94, 49.72], [0.67, 4.61, 50.0], [5.18, 4.23, 49.02], [2.07, 4.99, 49.03], [3.49, 2.38, 48.25], [3.76, 6.83, 48.25], [3.62, 4.6, 47.4], [2.15, 1.94, 47.3], [1.87, 3.35, 46.4], [5.37, 5.86, 46.4], [2.43, 5.86, 45.81], [4.81, 3.35, 45.81], [0.67, 4.6, 44.86], [5.1, 1.94, 44.89], [0.83, 6.8, 43.93], [0.52, 2.41, 43.94], [4.94, 5.07, 43.26], [2.3, 4.13, 43.26], [2.15, 1.94, 42.33], [3.62, 4.6, 42.3], [3.32, 6.02, 41.39], [3.92, 3.19, 41.39], [0.97, 3.19, 40.73], [0.37, 6.02, 40.73], [5.1, 1.93, 39.79], [0.67, 4.6, 39.82], [5.26, 4.13, 38.85], [2.0, 5.07, 38.86], [3.47, 2.41, 38.19], [3.78, 6.8, 38.19], [3.62, 4.6, 37.26], [2.15, 1.94, 37.23], [1.85, 3.34, 36.28], [5.37, 5.85, 36.29], [2.44, 5.86, 35.67], [4.78, 3.35, 35.65], [0.65, 4.62, 34.79], [5.09, 1.94, 34.76], [0.79, 6.79, 33.85], [0.5, 2.46, 33.8], [4.96, 5.04, 32.94], [2.32, 4.13, 33.17], [2.11, 1.91, 32.45], [3.51, 4.7, 32.12], [3.1, 6.23, 31.52], [3.72, 3.19, 31.11]], "relaxed_positions_A": [[0.41, 10.38, 8.34], [5.18, 6.38, 6.74], [5.11, 4.64, 8.23], [0.96, 6.45, 8.44], [2.06, 1.56, 8.22], [4.19, 9.03, 8.52], [3.01, 5.28, 9.77], [0.19, 2.61, 9.77], [2.95, 0.05, 9.77], [5.77, 7.96, 9.96], [1.45, 9.34, 11.07], [4.25, 1.35, 11.29], [4.56, 6.62, 11.41], [1.49, 4.01, 11.53], [0.0, 0.0, 12.8], [2.95, 8.0, 12.8], [0.0, 5.33, 12.8], [2.95, 2.67, 12.8], [4.43, 4.0, 14.07], [1.26, 6.67, 14.28], [1.69, 1.33, 14.28], [4.43, 9.34, 14.49], [2.95, 5.33, 15.75], [0.0, 2.67, 15.75], [2.95, 0.0, 15.75], [0.0, 8.0, 15.75], [1.48, 9.34, 17.02], [4.21, 1.33, 17.23], [4.64, 6.67, 17.23], [1.48, 4.0, 17.44], [0.0, 0.0, 18.71], [2.95, 8.0, 18.71], [0.0, 5.33, 18.71], [2.95, 2.67, 18.71], [4.43, 4.0, 19.97], [1.26, 6.67, 20.18], [1.69, 1.33, 20.18], [4.43, 9.34, 20.39], [2.95, 5.33, 21.66], [0.0, 2.67, 21.66], [2.95, 0.0, 21.66], [0.0, 8.0, 21.66], [1.48, 9.34, 22.92], [4.21, 1.33, 23.13], [4.64, 6.67, 23.13], [1.48, 4.0, 23.34], [0.0, 0.0, 24.61], [2.95, 8.0, 24.61], [0.0, 5.33, 24.61], [2.95, 2.67, 24.61], [4.44, 3.98, 25.91], [1.25, 6.65, 26.12], [1.68, 1.36, 26.06], [4.44, 9.31, 26.17], [3.07, 5.43, 27.63], [0.05, 2.64, 27.64], [2.97, 10.61, 27.41], [5.86, 8.05, 27.53], [1.38, 9.49, 28.69], [4.29, 0.97, 29.11], [4.76, 6.86, 29.25], [1.31, 4.16, 29.41], [2.24, 7.48, 30.14], [3.11, 2.85, 29.58], [3.67, 8.49, 50.94], [3.56, 0.73, 50.93], [2.14, 7.28, 49.79], [3.62, 9.94, 50.07], [2.23, 9.56, 49.09], [5.02, 10.32, 49.1], [0.54, 7.72, 48.32], [0.81, 1.5, 48.32], [0.67, 9.94, 47.47], [5.1, 7.27, 47.37], [4.82, 8.68, 46.47], [2.42, 0.53, 46.47], [5.37, 0.53, 45.88], [1.86, 8.69, 45.88], [3.62, 9.94, 44.94], [2.14, 7.27, 44.96], [3.78, 1.47, 44.0], [3.47, 7.74, 44.01], [1.99, 10.41, 43.33], [5.25, 9.47, 43.33], [5.09, 7.27, 42.4], [0.67, 9.94, 42.37], [0.37, 0.68, 41.46], [0.97, 8.53, 41.46], [3.92, 8.53, 40.8], [3.31, 0.69, 40.8], [2.14, 7.27, 39.86], [3.62, 9.94, 39.89], [2.3, 9.47, 38.92], [4.94, 10.41, 38.93], [0.52, 7.74, 38.26], [0.82, 1.47, 38.26], [0.67, 9.94, 37.33], [5.09, 7.27, 37.3], [4.8, 8.68, 36.38], [2.46, 0.54, 36.38], [5.41, 0.54, 35.72], [1.85, 8.66, 35.76], [3.64, 9.93, 34.8], [2.14, 7.27, 34.83], [3.8, 1.47, 33.83], [3.49, 7.74, 33.9], [1.93, 10.43, 33.34], [5.13, 9.54, 33.0], [5.1, 7.3, 32.31], [0.72, 9.91, 32.24], [0.67, 0.61, 31.28], [1.1, 8.38, 31.53], [0.72, 3.16, 50.94], [0.61, 6.07, 50.93], [5.09, 1.94, 49.79], [0.67, 4.61, 50.07], [5.18, 4.23, 49.09], [2.07, 4.99, 49.1], [3.49, 2.38, 48.32], [3.76, 6.83, 48.32], [3.62, 4.61, 47.47], [2.15, 1.94, 47.37], [1.86, 3.35, 46.47], [5.37, 5.87, 46.47], [2.42, 5.87, 45.88], [4.81, 3.35, 45.88], [0.67, 4.61, 44.94], [5.09, 1.94, 44.96], [0.83, 6.8, 44.0], [0.52, 2.41, 44.01], [4.94, 5.08, 43.33], [2.3, 4.14, 43.33], [2.14, 1.94, 42.4], [3.62, 4.61, 42.37], [3.32, 6.02, 41.46], [3.92, 3.2, 41.46], [0.97, 3.19, 40.8], [0.36, 6.02, 40.8], [5.1, 1.94, 39.86], [0.67, 4.61, 39.89], [5.25, 4.13, 38.92], [1.99, 5.08, 38.93], [3.47, 2.41, 38.26], [3.77, 6.8, 38.26], [3.62, 4.61, 37.33], [2.14, 1.94, 37.3], [1.83, 3.34, 36.37], [5.39, 5.87, 36.37], [2.44, 5.85, 35.73], [4.77, 3.35, 35.7], [0.65, 4.62, 34.77], [5.1, 1.94, 34.81], [0.79, 6.8, 33.89], [0.51, 2.43, 33.84], [4.95, 5.05, 32.98], [2.32, 4.13, 33.19], [2.13, 1.91, 32.39], [3.51, 4.71, 32.13], [3.09, 6.25, 31.56], [3.77, 3.23, 31.12]], "largest_force_eV_per_A": 0.029}, "notes_on_the_results": {"known_limit": "Where our DFT code holds a lanthanide's 4f shell in the core, it uses pslibrary's PAW files with an added f projector. That projector was set by agreement with VASP, so a repeat in VASP isn't wholly independent. Our DFT code often warns that a k-mesh, which is shifted off Γ, lacks the crystal's symmetry. For 107 bulk crystals with that warning, the HSE06 gaps were within 0.1 eV of VASP's. Its effect on the slabs is untested. ", "warnings": ["MgSiAs₂'s bare levels, and so the dipole, are those of its partly filled plane, and may be far from a real surface's. So may the line-up, where the crystals hardly bond.", "In r²SCAN's narrower gaps the two crystals' bands overlap, so charge that passes between them may make the offsets too small.", "Alone, the slab of MgSiAs₂ has rearranged, moving an atom of Si by 2.0 Å. Its bare levels are that slab's, and the work is measured against it."]}, "run_times": ["structure search with the learned potential PET-MAD and D3 (160 atoms): 395 s on 16 vCPUs (AMD EPYC).", "r²SCAN+rVV10 potentials and edges of a bulk crystal in our DFT code (8 atoms): 14 s on 16 vCPUs (Intel Xeon).", "HSE06 band edges of a bulk crystal in our DFT code (8 atoms): 16 s on 16 vCPUs (AMD EPYC).", "r²SCAN+rVV10 potentials and edges of a bulk crystal in our DFT code (12 atoms): 6 s on 16 vCPUs (AMD EPYC).", "HSE06 band edges of a bulk crystal in our DFT code (12 atoms): 31 s on 16 vCPUs (AMD EPYC).", "r²SCAN+rVV10 relaxation of a slab in our DFT code, 3 runs (96 to 160 atoms): 700 to 7,558 s each on 16 vCPUs (AMD EPYC, Intel Xeon).", "r²SCAN+rVV10 single point of a slab in our DFT code, 3 runs (96 to 160 atoms): 251 to 2,327 s each on 16 vCPUs (Intel Xeon).", "r²SCAN+rVV10 relaxation of a slab in our DFT code, 2 runs (64 atoms): 60 to 186 s each on 16 vCPUs (AMD EPYC, Intel Xeon).", "r²SCAN+rVV10 single point of a slab in our DFT code, 2 runs (64 atoms): 46 to 91 s each on 16 vCPUs (Intel Xeon)."]}